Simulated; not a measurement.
{"series": "Solutes and the host's own atoms diffusing along the coincidence interface of Cu(111) with W(110)", "what_changes": "the moving element", "about": "These values are gathered from the members' own records, and the series may have further members that aren't given here. A pair of members is compared in the methods that have both. The methods disagree on it if two put it in opposite orders, each by more than any stated margin, and it's otherwise too close to tell if one is within that margin. Signs are counted likewise. A percentage is null where the mean size is within the margin. Agreement between methods doesn't show that they're right.", "quantities": [{"quantity": "activation energy in the easiest direction, in eV", "methods_and_checks": [{"for": ["C", "O", "Al", "S", "Cl", "Cu's own atoms", "Ag", "Sn"], "about": "r²SCAN forms and saddles in the DFT code, from a learned potential's search, with the other methods as single points on those structures, scaled to their own lattices. They're at 0 K, with one defect in a small periodic cell. Each activation energy counts from the lowest state in its own cell, so an interface that binds the mover can have a higher one than the crystal and still carry more. H, B, C, N and O were made to travel only as interstitials. Guests weren't tried inside the liner or cap. This sort missed its lab check, of activation energies along wires' interfaces. Differences between liners or caps were off by 0.39 eV, or 128% of their measured size. Real liners and caps are often amorphous, and ours are crystals."}, {"for": ["Mn"], "about": "r²SCAN forms and saddles in the DFT code, from a learned potential's search, with the other methods as single points on those structures, scaled to their own lattices. They're at 0 K, with one defect in a small periodic cell. Each activation energy counts from the lowest state in its own cell, so an interface that binds the mover can have a higher one than the crystal and still carry more. H, B, C, N and O were made to travel only as interstitials. Guests weren't tried inside the liner or cap. This sort missed its lab check, of activation energies along wires' interfaces. Differences between liners or caps were off by 0.39 eV, or 128% of their measured size. Real liners and caps are often amorphous, and ours are crystals."}], "members": [{"member": "C", "r²SCAN": 1.26, "PBEsol": 1.29, "RPBE": 1.1}, {"member": "O", "r²SCAN": 1.05, "PBEsol": 1.0, "RPBE": 0.75}, {"member": "Al", "r²SCAN": 1.77, "PBEsol": 1.85, "RPBE": 1.63}, {"member": "S", "note": "For S in place of Cu, with one Cu vacancy, at the interface: at its highest point along [1-21] the two sides have sheared by 0.4 Å, which one defect couldn't do to a wide interface, so that barrier may depend on the cell's width. For S in place of Cu, with one Cu vacancy, at the interface: its highest hop along [1-21] moves 4 atoms at once, by 7.6 Å in all, in a cell only 8.8 Å wide, so its barrier may depend on that width.", "r²SCAN": 1.38, "PBEsol": 1.57, "RPBE": 1.34}, {"member": "Cl", "r²SCAN": 1.39, "PBEsol": 1.64, "RPBE": 1.26}, {"member": "Mn", "r²SCAN": 1.66, "PBEsol": 1.82, "RPBE": 1.56}, {"member": "Cu's own atoms", "r²SCAN": 1.72, "PBEsol": 1.83, "RPBE": 1.53}, {"member": "Ag", "r²SCAN": 1.56, "PBEsol": 1.7, "RPBE": 1.47}, {"member": "Sn", "r²SCAN": 1.47, "PBEsol": 1.54, "RPBE": 1.4}], "agreement": {"margin": 0.05, "PBEsol against r²SCAN": {"on_each_member's_sign": {"agree": 9, "disagree": 0}, "on_each_pair's_order": {"agree": 30, "disagree": 1, "too_close_to_tell": 5}, "mean_difference": 0.109, "mean_absolute_difference_as_percent_of_the_mean_size": 8.1, "mean_absolute_difference_in_changes_between_members_as_percent_of_their_mean_size": 38.5}, "RPBE against r²SCAN": {"on_each_member's_sign": {"agree": 9, "disagree": 0}, "on_each_pair's_order": {"agree": 33, "disagree": 0, "too_close_to_tell": 3}, "mean_difference": -0.136, "mean_absolute_difference_as_percent_of_the_mean_size": 9.2, "mean_absolute_difference_in_changes_between_members_as_percent_of_their_mean_size": 31.7}}}, {"quantity": "segregation energy of the lowest state, in eV (negative where it's bound)", "methods_and_checks": [{"for": ["C", "O", "Al", "S", "Cl", "Ag", "Sn"], "about": "r²SCAN forms and saddles in the DFT code, from a learned potential's search, with the other methods as single points on those structures, scaled to their own lattices. They're at 0 K, with one defect in a small periodic cell. Each activation energy counts from the lowest state in its own cell, so an interface that binds the mover can have a higher one than the crystal and still carry more. H, B, C, N and O were made to travel only as interstitials. Guests weren't tried inside the liner or cap. This sort missed its lab check, of activation energies along wires' interfaces. Differences between liners or caps were off by 0.39 eV, or 128% of their measured size. Real liners and caps are often amorphous, and ours are crystals."}, {"for": ["Mn"], "about": "r²SCAN forms and saddles in the DFT code, from a learned potential's search, with the other methods as single points on those structures, scaled to their own lattices. They're at 0 K, with one defect in a small periodic cell. Each activation energy counts from the lowest state in its own cell, so an interface that binds the mover can have a higher one than the crystal and still carry more. H, B, C, N and O were made to travel only as interstitials. Guests weren't tried inside the liner or cap. This sort missed its lab check, of activation energies along wires' interfaces. Differences between liners or caps were off by 0.39 eV, or 128% of their measured size. Real liners and caps are often amorphous, and ours are crystals."}], "members": [{"member": "C", "r²SCAN": -1.92, "PBEsol": -1.86, "RPBE": -1.99}, {"member": "O", "r²SCAN": -1.52, "PBEsol": -1.57, "RPBE": -1.57}, {"member": "Al", "r²SCAN": -0.2, "PBEsol": -0.13, "RPBE": -0.23}, {"member": "S", "note": "For S in place of Cu, with one Cu vacancy, at the interface: at its highest point along [1-21] the two sides have sheared by 0.4 Å, which one defect couldn't do to a wide interface, so that barrier may depend on the cell's width. For S in place of Cu, with one Cu vacancy, at the interface: its highest hop along [1-21] moves 4 atoms at once, by 7.6 Å in all, in a cell only 8.8 Å wide, so its barrier may depend on that width.", "r²SCAN": -0.58, "PBEsol": -0.6, "RPBE": -0.65}, {"member": "Cl", "r²SCAN": -0.2, "PBEsol": -0.29, "RPBE": -0.29}, {"member": "Mn", "r²SCAN": -0.14, "PBEsol": -0.25, "RPBE": -0.23}, {"member": "Ag", "r²SCAN": -0.08, "PBEsol": -0.07, "RPBE": -0.16}, {"member": "Sn", "r²SCAN": -0.24, "PBEsol": -0.2, "RPBE": -0.34}], "agreement": {"margin": 0.05, "PBEsol against r²SCAN": {"on_each_member's_sign": {"agree": 8, "disagree": 0}, "on_each_pair's_order": {"agree": 22, "disagree": 1, "too_close_to_tell": 5}, "mean_difference": -0.0113, "mean_absolute_difference_as_percent_of_the_mean_size": 9.2, "mean_absolute_difference_in_changes_between_members_as_percent_of_their_mean_size": 11.0}, "RPBE against r²SCAN": {"on_each_member's_sign": {"agree": 8, "disagree": 0}, "on_each_pair's_order": {"agree": 24, "disagree": 0, "too_close_to_tell": 4}, "mean_difference": -0.0725, "mean_absolute_difference_as_percent_of_the_mean_size": 11.9, "mean_absolute_difference_in_changes_between_members_as_percent_of_their_mean_size": 3.6}}}, {"quantity": "activation energy in the easiest direction less the perfect crystal's, in eV", "methods_and_checks": [{"for": ["C", "O", "Al", "S", "Cl", "Cu's own atoms", "Ag", "Sn"], "about": "r²SCAN forms and saddles in the DFT code, from a learned potential's search, with the other methods as single points on those structures, scaled to their own lattices. They're at 0 K, with one defect in a small periodic cell. Each activation energy counts from the lowest state in its own cell, so an interface that binds the mover can have a higher one than the crystal and still carry more. H, B, C, N and O were made to travel only as interstitials. Guests weren't tried inside the liner or cap. This sort missed its lab check, of activation energies along wires' interfaces. Differences between liners or caps were off by 0.39 eV, or 128% of their measured size. Real liners and caps are often amorphous, and ours are crystals."}, {"for": ["Mn"], "about": "r²SCAN forms and saddles in the DFT code, from a learned potential's search, with the other methods as single points on those structures, scaled to their own lattices. They're at 0 K, with one defect in a small periodic cell. Each activation energy counts from the lowest state in its own cell, so an interface that binds the mover can have a higher one than the crystal and still carry more. H, B, C, N and O were made to travel only as interstitials. Guests weren't tried inside the liner or cap. This sort missed its lab check, of activation energies along wires' interfaces. Differences between liners or caps were off by 0.39 eV, or 128% of their measured size. Real liners and caps are often amorphous, and ours are crystals."}], "members": [{"member": "C", "r²SCAN": 0.1, "PBEsol": 0.09, "RPBE": 0.04}, {"member": "O", "r²SCAN": 0.45, "PBEsol": 0.42, "RPBE": 0.28}, {"member": "Al", "r²SCAN": -0.11, "PBEsol": -0.13, "RPBE": -0.01}, {"member": "S", "note": "For S in place of Cu, with one Cu vacancy, at the interface: at its highest point along [1-21] the two sides have sheared by 0.4 Å, which one defect couldn't do to a wide interface, so that barrier may depend on the cell's width. For S in place of Cu, with one Cu vacancy, at the interface: its highest hop along [1-21] moves 4 atoms at once, by 7.6 Å in all, in a cell only 8.8 Å wide, so its barrier may depend on that width.", "r²SCAN": -0.1, "PBEsol": -0.04, "RPBE": 0.06}, {"member": "Cl", "r²SCAN": -0.05, "PBEsol": 0.04, "RPBE": 0.02}, {"member": "Mn", "r²SCAN": -0.22, "PBEsol": -0.21, "RPBE": -0.09}, {"member": "Cu's own atoms", "r²SCAN": -0.24, "PBEsol": -0.24, "RPBE": -0.16}, {"member": "Ag", "r²SCAN": -0.24, "PBEsol": -0.22, "RPBE": -0.09}, {"member": "Sn", "r²SCAN": -0.2, "PBEsol": -0.24, "RPBE": -0.05}], "agreement": {"margin": 0.05, "PBEsol against r²SCAN": {"on_each_member's_sign": {"agree": 7, "disagree": 0, "too_close_to_tell": 2}, "on_each_pair's_order": {"agree": 27, "disagree": 0, "too_close_to_tell": 9}, "mean_difference": 0.00889, "mean_absolute_difference_as_percent_of_the_mean_size": 16.4, "mean_absolute_difference_in_changes_between_members_as_percent_of_their_mean_size": 21.1}, "RPBE against r²SCAN": {"on_each_member's_sign": {"agree": 4, "disagree": 1, "too_close_to_tell": 4}, "on_each_pair's_order": {"agree": 23, "disagree": 0, "too_close_to_tell": 13}, "mean_difference": 0.0678, "mean_absolute_difference_as_percent_of_the_mean_size": 62.6, "mean_absolute_difference_in_changes_between_members_as_percent_of_their_mean_size": 51.2}}}, {"quantity": "activation energy of that mover's dilute flux in the easiest direction less the perfect crystal's, in eV (with the segregation energy counted)", "methods_and_checks": [{"for": ["C", "O", "Al", "S", "Cl", "Ag", "Sn"], "about": "r²SCAN forms and saddles in the DFT code, from a learned potential's search, with the other methods as single points on those structures, scaled to their own lattices. They're at 0 K, with one defect in a small periodic cell. Each activation energy counts from the lowest state in its own cell, so an interface that binds the mover can have a higher one than the crystal and still carry more. H, B, C, N and O were made to travel only as interstitials. Guests weren't tried inside the liner or cap. This sort missed its lab check, of activation energies along wires' interfaces. Differences between liners or caps were off by 0.39 eV, or 128% of their measured size. Real liners and caps are often amorphous, and ours are crystals."}, {"for": ["Mn"], "about": "r²SCAN forms and saddles in the DFT code, from a learned potential's search, with the other methods as single points on those structures, scaled to their own lattices. They're at 0 K, with one defect in a small periodic cell. Each activation energy counts from the lowest state in its own cell, so an interface that binds the mover can have a higher one than the crystal and still carry more. H, B, C, N and O were made to travel only as interstitials. Guests weren't tried inside the liner or cap. This sort missed its lab check, of activation energies along wires' interfaces. Differences between liners or caps were off by 0.39 eV, or 128% of their measured size. Real liners and caps are often amorphous, and ours are crystals."}], "members": [{"member": "C", "r²SCAN": -1.81, "PBEsol": -1.76, "RPBE": -1.95}, {"member": "O", "r²SCAN": -1.07, "PBEsol": -1.14, "RPBE": -1.28}, {"member": "Al", "r²SCAN": -0.32, "PBEsol": -0.26, "RPBE": -0.23}, {"member": "S", "note": "For S in place of Cu, with one Cu vacancy, at the interface: at its highest point along [1-21] the two sides have sheared by 0.4 Å, which one defect couldn't do to a wide interface, so that barrier may depend on the cell's width. For S in place of Cu, with one Cu vacancy, at the interface: its highest hop along [1-21] moves 4 atoms at once, by 7.6 Å in all, in a cell only 8.8 Å wide, so its barrier may depend on that width.", "r²SCAN": -0.68, "PBEsol": -0.65, "RPBE": -0.59}, {"member": "Cl", "r²SCAN": -0.25, "PBEsol": -0.24, "RPBE": -0.28}, {"member": "Mn", "r²SCAN": -0.36, "PBEsol": -0.47, "RPBE": -0.32}, {"member": "Ag", "r²SCAN": -0.31, "PBEsol": -0.3, "RPBE": -0.25}, {"member": "Sn", "r²SCAN": -0.44, "PBEsol": -0.44, "RPBE": -0.4}], "agreement": {"margin": 0.05, "PBEsol against r²SCAN": {"on_each_member's_sign": {"agree": 8, "disagree": 0}, "on_each_pair's_order": {"agree": 23, "disagree": 0, "too_close_to_tell": 5}, "mean_difference": -0.0025, "mean_absolute_difference_as_percent_of_the_mean_size": 6.5, "mean_absolute_difference_in_changes_between_members_as_percent_of_their_mean_size": 11.8}, "RPBE against r²SCAN": {"on_each_member's_sign": {"agree": 8, "disagree": 0}, "on_each_pair's_order": {"agree": 22, "disagree": 0, "too_close_to_tell": 6}, "mean_difference": -0.0075, "mean_absolute_difference_as_percent_of_the_mean_size": 13.4, "mean_absolute_difference_in_changes_between_members_as_percent_of_their_mean_size": 22.2}}}]}